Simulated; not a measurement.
{"property": "nucleation of a metal on a surface: a small cluster, flat against heaped", "metal": "Re", "atoms": 2, "substrate": "Si(111), with one CH₃ on each top Si atom", "series": ["Re clusters on Si(111), with one CH₃ on each top Si atom, by the number of atoms", "Clusters of 2 atoms on Si(111), with one CH₃ on each top Si atom, by the metal", "Clusters of 2 Re atoms, by the substrate"], "slab": "The slab was cut from the bulk crystal, with 3 bilayers and an H-capped back. The lowest bilayer and its H are held. Its cell has 99 atoms. A cluster on top may be only metastable, and bindings can't be compared between metals here.", "method": "Plane-wave PAW DFT, with a dipole correction, a 2×2 k-mesh and 0.03 eV of Gaussian smearing, from which the energies are extrapolated to none. r²SCAN+rVV10 (cutoff 510 eV) chose the structures. PBEsol (510 eV) and rev-vdW-DF2 (510 eV) relaxed those again wherever they give a value, with no wider search. All are on r²SCAN+rVV10's lattice. HSE06+D3(BJ) (510 eV) gives single points on r²SCAN+rVV10's structures. In the DFT code each final energy had a search for lower electronic states with collinear spins, which doesn't try every magnetic order. There is no spin–orbit, zero-point or thermal term, and no vibrations were calculated. The free atom is in each method's lowest state, which needn't be the real atom's.", "search": "The learned potentials PET-MAD-S v1.6.0 and PET-OMat-S v1.0.0 (with D3) and a third one relaxed 350 random, grown and altered starts, and any that split or came within 4.3 Å of its periodic image was dropped. r²SCAN+rVV10 at 450 eV on a 1×1 k-mesh shifted off Γ began to relax 16 of their low structures, and went on with 9, of which 5 had the full settings. A potential also chose some of the relaxations' steps, but every structure here ends on DFT's own forces (at most 0.06 eV/Å, or 0.08 in the other relaxed methods).", "definitions": "A cluster is heaped if an atom sits on top of others, or stands over 1.2 Å above one and clearly further from the slab, so an upright one counts. Any other is called flat, and can be tilted, puckered or even three-dimensional. Either may be a saddle. One under which a bond of the slab has parted counts apart, as reacted. Reactions, alloying and defects weren't searched for. But for their difference, the energies are of the lower of flat and heaped, and a positive binding is a gain.", "known_errors": "This method missed our own marks against measurements. In r²SCAN+rVV10, dimers' binding on metals had a median error of 47% (0.09 eV; always guessing the measured median gives 34%), too strong in 6 of 14, with the right sign in 10 of 11 changes over 0.1 eV. Lone atoms' binding, nearly all on metals, had a median error of 26% (0.53 eV; always guessing the measured median gives 15%), too strong in 21 of 26, with the right sign in 48 of 62 changes over 0.1 eV. Whether the flat cluster of six is the lower gave the observed wetting in 50 of 59 pairs, and wrongly said 'wets' in 9 and 'does not wet' in 0, while guessing that metals alone are wetted gets 50. No nitride, silica or passivated face was among these. A search of twice the effort from another seed, on 25 random pairs of this sort, ended over 0.1 eV lower for 8 of 129 structures and as much higher for 1 (by at most 1.2 eV, or 11% of that one's binding against free atoms). It found 6 forms that the first hadn't, and missed 3. With a denser mesh (and a metal one layer thicker) or a wider sheet, the binding per atom of 12 clusters of four against free atoms moved by at most 0.09 eV (2%). Heaped less flat moved by at most 0.11 eV (10% of its mean size), but for one case whose new search missed the lowest heap, by 2.0 eV.", "doubts": ["Some of these results are doubtful; see the notes after them."], "energies_eV": {"binding per atom, against lone adatoms": {"PBEsol": 2.41}, "binding of the last atom, against a lone adatom": {"PBEsol": 4.83}, "energy per atom over the bulk metal": {"PBEsol": 6.3}, "binding per atom, against free atoms": {"PBEsol": 2.49}}, "agreement_on_the_sign": {"binding per atom, against lone adatoms": "all 4 methods agree"}, "changes_of_form": ["In PBEsol the heaped cluster reacted with the surface."], "reacted_over_the_lowest_intact_in_r²SCAN+rVV10_eV": -2.93, "structures_in_r²SCAN+rVV10": {"surface_cell_ang": [[11.53, 0.0], [-5.77, 9.99]], "flat": {"shape": "a line", "raised_atoms": 0, "distances_between_neighbours_ang": [2.05], "each_atom's_nearest_in_the_slab_ang": ["H 3.12", "H 2.50, H 2.55, C 2.78, H 2.84"], "heights_over_the_clean_slab's_highest_atom_but_H_ang": [3.48, 2.68], "largest_move_of_a_slab_atom_but_H_ang": 0.06, "bader_charge_e": 0.02, "atoms'_Hirshfeld_moments_muB": [-0.2, 2.1], "moment_of_the_cell_muB": 2.0, "highest_filled_and_lowest_empty_level_on_the_mesh_from_the_vacuum_eV": [-4.42, -3.41], "binding_within_the_cluster_lifted_off_and_frozen_eV": 3.19, "binding_of_that_frozen_cluster_to_the_slab_eV": 0.43, "distance_to_its_periodic_image_ang": 9.7, "atoms_from_its_middle_ang": ["Re -0.50 -0.80 0.40", "Re 0.50 0.80 -0.40"], "nearest_slab_atoms_ang": ["H 1.25 0.50 -2.77", "H -0.39 1.23 -2.75", "C 0.63 1.34 -3.12", "H 1.05 2.29 -2.76", "H -0.94 -1.09 -2.67"]}, "heaped": {"shape": "a line", "raised_atoms": 1, "distances_between_neighbours_ang": [2.08], "each_atom's_nearest_in_the_slab_ang": ["H 3.42", "H 1.99, H 1.99, H 2.03, H 2.03, C 2.39, C 2.41"], "heights_over_the_clean_slab's_highest_atom_but_H_ang": [3.29, 1.22], "largest_move_of_a_slab_atom_but_H_ang": 0.25, "bader_charge_e": 0.18, "atoms'_Hirshfeld_moments_muB": [1.9, 0.0], "moment_of_the_cell_muB": 2.0, "highest_filled_and_lowest_empty_level_on_the_mesh_from_the_vacuum_eV": [-3.63, -3.22], "binding_within_the_cluster_lifted_off_and_frozen_eV": 3.17, "binding_of_that_frozen_cluster_to_the_slab_eV": 0.36, "distance_to_its_periodic_image_ang": 11.5, "atoms_from_its_middle_ang": ["Re 0.00 0.05 1.04", "Re 0.00 -0.05 -1.04"], "nearest_slab_atoms_ang": ["H 1.52 -1.06 -1.82", "H -1.54 -1.02 -1.82", "H 1.65 0.82 -1.86", "H -1.60 0.86 -1.89", "C 2.03 -0.16 -2.29", "C -2.06 -0.11 -2.27", "H 0.10 -2.70 -1.75", "H 0.52 2.70 -1.73", "H -3.06 -0.13 -1.85", "H 3.05 -0.23 -1.93"]}, "reacted": {"shape": "a line", "distances_between_neighbours_ang": [2.16], "each_atom's_nearest_in_the_slab_ang": ["H 1.67, C 1.98", "H 1.64, C 2.07"], "heights_over_the_clean_slab's_highest_atom_but_H_ang": [1.38, 0.37], "slab_bonds_parted": {"C–H": 2}, "largest_move_of_a_slab_atom_but_H_ang": 0.56, "bader_charge_e": 1.31, "atoms'_Hirshfeld_moments_muB": [0.0, 0.0], "moment_of_the_cell_muB": 0.0, "highest_filled_and_lowest_empty_level_on_the_mesh_from_the_vacuum_eV": [-4.04, -3.22], "distance_to_its_periodic_image_ang": 10.0, "atoms_from_its_middle_ang": ["Re -0.82 0.48 0.51", "Re 0.82 -0.48 -0.51"], "nearest_slab_atoms_ang": ["H 1.54 -0.64 0.96", "H 0.01 1.41 1.62", "H 2.06 0.86 0.04", "C -2.07 1.07 -0.92", "C 0.22 -2.42 -0.91", "H -2.59 0.09 -0.58", "C 2.32 1.47 -0.89", "H -2.73 1.88 -0.57", "H 1.06 -3.09 -0.69", "H -0.66 -2.80 -0.39", "H 3.56 -1.36 -0.47", "Si 1.99 1.03 -2.72", "Si 0.05 -2.39 -2.80", "H 1.82 2.42 -0.74", "H -0.39 3.44 -0.46", "H 3.39 1.58 -0.72", "Si 1.98 -1.22 -3.52"]}}, "lone_adatom": {"binding_against_the_free_atom_eV": {"PBEsol": 0.08}, "in_r²SCAN+rVV10": {"each_atom's_nearest_in_the_slab_ang": ["H 3.28"], "heights_over_the_clean_slab's_highest_atom_but_H_ang": [3.29], "largest_move_of_a_slab_atom_but_H_ang": 0.01, "bader_charge_e": 0.03, "atoms'_Hirshfeld_moments_muB": [5.0], "moment_of_the_cell_muB": 5.0, "highest_filled_and_lowest_empty_level_on_the_mesh_from_the_vacuum_eV": [-4.12, -2.88]}}, "free_atom's_unpaired_electrons": {"r²SCAN+rVV10": 5.0, "PBEsol": 5.0}, "bulk_metal_cohesive_energy_eV": {"r²SCAN+rVV10": 7.96, "PBEsol": 8.79}, "clean_slab_in_r²SCAN+rVV10": {"band_edges_from_the_vacuum_on_a_3x3_mesh_through_Gamma_eV": [-3.96, -2.72]}, "notes_on_the_results": {"doubts": ["With 1 and 2 Re a reacted structure lies lower in r²SCAN+rVV10, so the intact ones that the energies use are only metastable."]}, "run_times": ["relaxations with a learned potential, and not DFT, 6 runs (100 to 101 atoms): 1 to 14 s each on one shared H100.", "search for a cluster's structures on the learned potential PET-MAD-S v1.6.0, 2 runs (100 to 101 atoms): 434 to 819 s each on 8 vCPUs (AMD EPYC, Intel Xeon).", "search for a cluster's structures on the learned potential PET-OMat-S v1.0.0, 2 runs (100 to 101 atoms): 391 to 847 s each on 8 vCPUs (AMD EPYC, Intel Xeon).", "r²SCAN+rVV10 points of a first look at a cluster, in the DFT code, 7 runs (100 to 101 atoms): 12 to 25 s each on one H100.", "r²SCAN+rVV10 points of a first look at a cluster (first steps chosen on PET-MAD-S v1.6.0, corrected to them), in the DFT code, 8 runs (100 to 101 atoms): 20 to 33 s each on one H100.", "r²SCAN+rVV10 points of a first look at a cluster (first steps chosen on PET-OMat-S v1.0.0, corrected to them), in the DFT code, 10 runs (100 to 101 atoms): 20 to 25 s each on one H100.", "r²SCAN+rVV10 points that relax a cluster (first steps chosen on PET-MAD-S v1.6.0, corrected to them), in the DFT code, 5 runs (100 to 101 atoms): 28 to 52 s each on one H100.", "r²SCAN+rVV10 points that relax a cluster (first steps chosen on PET-OMat-S v1.0.0, corrected to them), in the DFT code, 4 runs (100 to 101 atoms): 24 to 54 s each on one H100.", "r²SCAN+rVV10 points that relax a cluster, in the DFT code, 3 runs (101 atoms): 13 to 67 s each on one H100.", "r²SCAN+rVV10 points that relax a cluster, with the search for lower states (first steps chosen on PET-MAD-S v1.6.0, corrected to them), in the DFT code, 3 runs (100 to 101 atoms): 28 to 64 s each on one H100.", "r²SCAN+rVV10 points that relax a cluster, with the search for lower states (first steps chosen on PET-OMat-S v1.0.0, corrected to them), in the DFT code, 2 runs (101 atoms): 36 to 68 s each on one H100.", "r²SCAN+rVV10 points that relax a cluster, with the search for lower states, in the DFT code, 3 runs (100 to 101 atoms): 20 to 91 s each on one H100.", "PBEsol points that relax a cluster, with the search for lower states (first steps chosen on PET-MAD-S v1.6.0, corrected to them), in the DFT code, 2 runs (101 atoms): 48 to 75 s each on one H100.", "rev-vdW-DF2 points that relax a cluster, with the search for lower states (first steps chosen on PET-MAD-S v1.6.0, corrected to them), in the DFT code, 2 runs (101 atoms): 44 to 64 s each on one H100.", "HSE06+D3(BJ) single point of a cluster on its slab, with the search for lower states, in the DFT code, 3 runs (100 to 101 atoms): 28 to 125 s each on one H100.", "r²SCAN+rVV10 single points of a cluster lifted off its slab, with the search for lower states, in the DFT code, 2 runs (2 atoms): 15 s each on one H100.", "PBEsol points that relax a cluster, with the search for lower states, in the DFT code, 2 runs (100 to 101 atoms): 13 to 23 s each on one H100.", "r²SCAN+rVV10 relaxation of a clean slab (99 atoms): 93 s on 16 vCPUs (AMD EPYC).", "test of whether clusters break a slab's bonds, on the learned potential PET-MAD-S v1.6.0 (103 atoms): 209 s on 4 vCPUs (Intel Xeon).", "test of whether clusters break a slab's bonds, on the learned potential PET-OMat-S v1.0.0 (103 atoms): 159 s on 4 vCPUs (Intel Xeon).", "drawing of a cluster's random starts, 14 runs (100 to 105 atoms): 3 to 5 s each on 4 vCPUs (AMD EPYC, Intel Xeon).", "PBEsol relaxation of a clean slab, 2 runs (99 atoms): 16 to 75 s each on 16 vCPUs (AMD EPYC).", "rev-vdW-DF2 relaxation of a clean slab, 2 runs (99 atoms): 27 to 80 s each on 16 vCPUs (AMD EPYC).", "rev-vdW-DF2 points that relax a cluster, with the search for lower states, in the DFT code (100 atoms): 15 s on one H100.", "r²SCAN+rVV10 single point of a clean slab, with the search for lower states, in the DFT code (99 atoms): 90 s on 16 vCPUs (AMD EPYC).", "r²SCAN+rVV10 states of a free atom in the DFT code (1 atoms): 32 s on 8 vCPUs (AMD EPYC).", "r²SCAN+rVV10 relaxation of a bulk metal in the DFT code (2 atoms): 18 s on 8 vCPUs (AMD EPYC).", "r²SCAN+rVV10 single point of a clean slab, for its band edges, in the DFT code (99 atoms): 9 s on one H200.", "PBEsol single point of a clean slab, with the search for lower states, in the DFT code (99 atoms): 69 s on 16 vCPUs (AMD EPYC).", "PBEsol states of a free atom in the DFT code (1 atoms): 14 s on 8 vCPUs (AMD EPYC).", "PBEsol relaxation of a bulk metal in the DFT code (2 atoms): 11 s on 8 vCPUs (AMD EPYC).", "rev-vdW-DF2 single point of a clean slab, with the search for lower states, in the DFT code (99 atoms): 63 s on 16 vCPUs (AMD EPYC).", "rev-vdW-DF2 states of a free atom in the DFT code (1 atoms): 25 s on 8 vCPUs (AMD EPYC).", "rev-vdW-DF2 relaxation of a bulk metal in the DFT code (2 atoms): 15 s on 8 vCPUs (AMD EPYC).", "HSE06+D3(BJ) single point of a clean slab, with the search for lower states, in the DFT code (99 atoms): 29 s on one H100.", "HSE06+D3(BJ) states of a free atom in the DFT code (1 atoms): 29 s on 8 vCPUs (AMD EPYC).", "HSE06+D3(BJ) single point of a clean slab, for its band edges, in the DFT code (99 atoms): 12 s on one H200."]}